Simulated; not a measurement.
{"property": "how strain changes a point defect's energies", "host": "4H-SiC", "formula": "SiC", "defect": "an interstitial F paired with an interstitial O", "symbol": "F_i–O_i", "method": "Plane-wave PAW DFT, in a supercell of 160 sites with one k-point away from Γ, Gaussian smearing of 0.01 eV and no symmetry, at 0 K and without vibrations, dispersion or spin–orbit coupling. Each charge starts from its own lowest site, structure and spin, which a search of many sites, rebonded shapes and random moves had found in r²SCAN and HSE06, without strain and with an older build. HSE06 relaxed the atoms to 0.005 eV/Å without strain, and to 0.01 at each strain of the series. DD-r²SCAN and r²SCAN each moved the atoms again, without strain. Each method has its own lattice and elastic constants, and its cutoff's middle is 510 eV in HSE06, 570 eV in DD-r²SCAN and 570 eV in r²SCAN. DD-r²SCAN is a dielectric-dependent global hybrid on r²SCAN, whose 15.1% of exact exchange is the inverse of r²SCAN's optical permittivity. G₀W₀ gives only the slope of the host's gap, on r²SCAN's orbitals and lattice and among 6×6×2 k-points. Each relaxed cell was searched for lower electronic states. A strained one starts from the unstrained structure and magnetic order, so another form may come lower under strain. Dipoles come from the stress less the perfect supercell's, averaged over the defect's own symmetry. Charged formation energies have Kumagai and Oba's correction, with r²SCAN's static permittivity and its slope in the strain. Their dipoles take the band edge's own slope, in place of the program's estimated offset.", "known_error": "Against measurements, and as a share of their mean size, HSE06 missed the volumes of 12 dopants in Si, Ge, GaAs and diamond by 20% on average, the pressure shifts of 16 levels in Si, Ge, GaAs and InP by 19%, and the traceless dipoles of 6 defects in Si and diamond by 26%, with every clear sign right. Most of those levels' shifts are largely the band's own. No other host was checked, and so no oxide or nitride.", "definitions": "Strain and stress are positive in tension. The conventional cell's a lies along x and its b in the plane of x and y, and tensors are listed as xx, yy, zz, yz, xz and xy. The elastic dipole is minus the formation energy's slope in the strain, with the atoms' chemical potentials fixed. The relaxation volume is that energy's slope in the pressure, where 1 Å³ is 6.24 meV/GPa. It's the crystal's change of volume at a fixed number of sites. An atom's listed neighbours are only its nearest, and may leave out bonds that are over about a tenth longer. A charged defect's values depend on where its electrons go, and have the Fermi level tied to the valence band's top unless they name the conduction band. Where a strain splits either edge, dipoles and slopes take its mean, while the series takes the highest valence state and the lowest conduction one. Under biaxial strain the crystal is a film on the named plane with a free face, and under uniaxial stress a bar along the named direction with free sides, both by linear elasticity. Slopes are for the printed orientation under each equivalent plane or direction. The series takes at each sign the one that lowers the energy most, as if the defect could turn. Each charge is oriented and turned by itself, so the difference of two charges' printed slopes needn't be a level's. The values hold only for the printed form and its copies under the host's symmetry. Any form on an unlike site or along an unlike bond (basal instead of along c, or the reverse) wasn't strained, though it can lie close in energy and have slopes of the other sign.", "notes": [], "host_crystal": {"space_group": "P6_3mc", "a_b_c_Å": {"HSE06": [3.073, 3.073, 10.056], "DD-r²SCAN": [3.069, 3.069, 10.048], "r²SCAN": [3.078, 3.078, 10.077]}, "volume_per_atom_Å3": {"HSE06": 10.28, "DD-r²SCAN": 10.25, "r²SCAN": 10.33}, "bulk_modulus_GPa": {"HSE06": 232, "DD-r²SCAN": 235, "r²SCAN": 227}, "elastic_constants_in_HSE06_GPa": {"C11": 528, "C12": 115, "C13": 57, "C33": 577, "C44": 171, "C66": 207}, "band_gap_eV": {"HSE06": 3.15, "DD-r²SCAN": 3.51, "r²SCAN": 2.61}, "gap_under_pressure_meV_per_GPa": {"HSE06": 2.3, "DD-r²SCAN": 3.0, "r²SCAN": 2.3, "G₀W₀": 4.4}, "dipole_to_add_per_unit_charge_for_the_conduction_band_in_HSE06_eV": [-2.6, -2.6, 6.8, 0.0, 0.0, 0.0]}, "states": [{"charge": 1, "net_spin_μB": 0, "structure_in_HSE06": {"point_group_within_0.1_Å": "m", "in_words": "One O has 1 C at 1.38 Å and 2 Si at 1.74 to 1.86 Å, and lies 0.76 Å from a site of C, which in the perfect crystal has 4 neighbours at a mean 1.88 Å. One F lies between the sites, with 1 C at 1.42 Å. One C has 1 O at 1.38 Å, 1 F at 1.42 Å and 2 Si at 1.87 Å, and lies 0.62 Å from a site of C, which in the perfect crystal has 4 neighbours at a mean 1.88 Å. The host's other largest moves are Si by 0.32 Å, Si by 0.31 Å and Si by 0.31 Å.", "nearest_atoms_Å": ["C 0.00 -0.14 0.62", "O 0.01 1.07 -0.06", "F -0.01 -0.93 -0.56", "Si 0.01 2.47 0.96", "Si 0.00 0.52 -1.84", "Si 1.72 -0.63 1.16", "Si -1.72 -0.64 1.15"]}, "Bader_charges_and_volumes_in_HSE06": "O -1.51 e and 10.0 Å³; F -0.80 e and 7.1 Å³; C -0.26 e and 8.6 Å³; the perfect host's C -2.86 e and 16.3 Å³; the perfect host's Si +2.86 e and 4.3 Å³", "elastic_dipole_eV": {"HSE06": [19.8, 29.1, 22.5, -9.5, 0.0, 0.0], "DD-r²SCAN": [19.9, 29.6, 22.8, -9.7, 0.0, 0.0], "r²SCAN": [19.8, 29.5, 22.7, -9.3, 0.0, 0.0]}, "relaxation_volume_Å3": {"HSE06": 16.4, "DD-r²SCAN": 16.4, "r²SCAN": 16.9}, "relaxation_volume_with_the_Fermi_level_at_the_conduction_band_Å3": {"HSE06": 16.8, "DD-r²SCAN": 16.9, "r²SCAN": 17.3}, "slopes_of_the_formation_energy": {"meV_per_%_of_biaxial_strain": {"(0 0 1)": {"HSE06": -445, "DD-r²SCAN": -453, "r²SCAN": -452}}, "meV_per_%_of_strain_under_uniaxial_stress": {"[1 0 0]": {"HSE06": -120, "DD-r²SCAN": -123, "r²SCAN": -123}, "[1 1 0], [0 1 0]": {"HSE06": -204, "DD-r²SCAN": -210, "r²SCAN": -210}}}}, {"charge": -1, "net_spin_μB": 0, "structure_in_HSE06": {"point_group_within_0.1_Å": "m", "in_words": "One F lies between the sites, with 3 Si at 1.86 to 1.98 Å and 1 O at 2.21 Å. One O lies between the sites, with 1 C at 1.42 Å, 1 Si at 1.62 Å and 1 Si at 1.92 Å. One C has 1 O at 1.42 Å and 3 Si at 1.85 Å, and lies 0.51 Å from a site of C, which in the perfect crystal has 4 neighbours at a mean 1.88 Å. The host's other largest moves are Si by 0.36 Å.", "nearest_atoms_Å": ["F 0.00 -1.23 -0.71", "C 0.00 0.30 0.99", "O 0.00 0.94 -0.28", "Si 0.00 0.30 -1.77", "Si 0.00 2.13 1.22", "Si 1.58 -0.63 1.23", "Si -1.59 -0.64 1.23", "Si -1.51 -2.30 -1.41", "Si 1.51 -2.30 -1.41"]}, "Bader_charges_and_volumes_in_HSE06": "F -0.95 e and 7.8 Å³; O -1.49 e and 9.4 Å³; C -1.56 e and 11.6 Å³", "elastic_dipole_eV": {"HSE06": [10.2, 15.3, 44.9, -2.2, 0.0, 0.0], "DD-r²SCAN": [10.4, 15.5, 45.8, -2.6, 0.0, 0.0], "r²SCAN": [10.1, 15.3, 45.1, -2.5, 0.0, 0.0]}, "relaxation_volume_Å3": {"HSE06": 16.3, "DD-r²SCAN": 16.4, "r²SCAN": 16.7}, "relaxation_volume_with_the_Fermi_level_at_the_conduction_band_Å3": {"HSE06": 15.9, "DD-r²SCAN": 15.9, "r²SCAN": 16.3}, "slopes_of_the_formation_energy": {"meV_per_%_of_biaxial_strain": {"(0 0 1)": {"HSE06": -167, "DD-r²SCAN": -175, "r²SCAN": -174}}, "meV_per_%_of_strain_under_uniaxial_stress": {"[1 0 0]": {"HSE06": -35, "DD-r²SCAN": -39, "r²SCAN": -38}, "[1 1 0], [0 1 0]": {"HSE06": -81, "DD-r²SCAN": -85, "r²SCAN": -86}}}}], "levels": [{"transition": "(+1/-1)", "above_the_valence_band_eV": {"HSE06": 1.1, "DD-r²SCAN": 1.18, "r²SCAN": 0.64}, "growth_of_its_distance_from_the_valence_band_meV_per_GPa": {"HSE06": 0, "DD-r²SCAN": 0, "r²SCAN": -1}, "growth_of_its_distance_from_the_conduction_band_meV_per_GPa": {"HSE06": 3, "DD-r²SCAN": 3, "r²SCAN": 3}}], "agreement_of_the_methods": "Each of the defect's volumes and slopes has 3 methods. Of the 10 that aren't close to zero, they agree on every sign, and their range is a median 3% of the largest size.", "series_in_HSE06": {"hydrostatic_pressure": {"volume_change_%": [-1.5, 0.0, 1.5], "pressure_GPa": [3.6, 0.0, -3.38], "band_gap_eV": [3.153, 3.146, 3.138], "charge_+1": {"change_in_formation_energy_meV": [363, 0, -350], "the_same_at_the_conduction_band_meV": [370, 0, -359], "mean_distance_from_O_to_its_1_nearest_C_Å": [1.379, 1.381, 1.384], "mean_distance_from_F_to_its_1_nearest_C_Å": [1.421, 1.423, 1.425]}, "charge_-1": {"change_in_formation_energy_meV": [359, 0, -349], "mean_distance_from_F_to_its_3_nearest_Si_Å": [1.933, 1.94, 1.947], "mean_distance_from_O_to_its_1_nearest_C_Å": [1.413, 1.415, 1.417]}, "(+1/-1)_above_the_valence_band_eV": [1.099, 1.102, 1.102]}, "biaxial_strain_on_(0 0 1)": {"strain_%": [-2.0, -1.0, 0.0, 1.0, 2.0], "stress_GPa": [-13.7, -6.58, 0.0, 6.06, 11.62], "volume_change_per_unit_strain": 1.8, "band_gap_eV": [2.986, 3.073, 3.146, 3.145, 3.042], "rise_of_the_valence_top_beyond_its_mean_slope_meV": [13, 3, 0, 64, 161], "charge_+1": {"change_in_formation_energy_meV": [931, 455, 0, -374, -699], "the_same_at_the_conduction_band_meV": [771, 382, 0, -375, -803], "mean_distance_from_O_to_its_1_nearest_C_Å": [1.372, 1.377, 1.381, 1.386, 1.392], "mean_distance_from_F_to_its_1_nearest_C_Å": [1.421, 1.422, 1.423, 1.424, 1.425]}, "charge_-1": {"change_in_formation_energy_meV": [325, 165, 0, -229, -488], "mean_distance_from_F_to_its_3_nearest_Si_Å": [1.914, 1.927, 1.94, 1.953, 1.965], "mean_distance_from_O_to_its_1_nearest_C_Å": [1.409, 1.412, 1.415, 1.418, 1.421]}, "(+1/-1)_above_the_valence_band_eV": [0.799, 0.957, 1.102, 1.174, 1.207]}, "uniaxial_stress_along_[1 0 0]_unless_another_is_named": {"strain_%": [-1.0, 0.0, 1.0], "stress_GPa": [-5.12, 0.0, 4.87], "volume_change_per_unit_strain": 0.71, "band_gap_eV": [3.04, 3.146, 3.069], "rise_of_the_valence_top_beyond_its_mean_slope_meV": [55, 0, 50], "charge_+1": {"direction": ["[1 0 0]", null, "[1 1 0]"], "change_in_formation_energy_meV": [173, 0, -153], "the_same_at_the_conduction_band_meV": [67, 0, -230], "mean_distance_from_O_to_its_1_nearest_C_Å": [1.38, 1.381, 1.384], "mean_distance_from_F_to_its_1_nearest_C_Å": [1.422, 1.423, 1.423]}, "charge_-1": {"direction": ["[1 0 0]", null, "[1 1 0]"], "change_in_formation_energy_meV": [-22, 0, -131], "mean_distance_from_F_to_its_3_nearest_Si_Å": [1.937, 1.94, 1.947], "mean_distance_from_O_to_its_1_nearest_C_Å": [1.414, 1.415, 1.416]}, "(+1/-1)_above_the_valence_band_eV": [1.004, 1.102, 1.112]}}, "run_times": ["HSE06 relaxation and search for lower states of the perfect supercell, in the DFT code (160 atoms): 21 s on one H100.", "HSE06 relaxation and search for lower states, in the DFT code, 2 runs (162 atoms): 22 to 28 s each on one H200.", "HSE06 relaxations and searches for lower states under strain of the perfect supercell, in the DFT code, 4 runs (160 atoms): 33 to 60 s each on one H200.", "HSE06 relaxations and searches for lower states under strain, in the DFT code, 2 runs (162 atoms): 143 to 173 s each on one H200.", "DD-r²SCAN relaxation and search for lower states of the perfect supercell, in the DFT code (160 atoms): 26 s on one H100.", "DD-r²SCAN relaxation and search for lower states, in the DFT code, 2 runs (162 atoms): 27 to 42 s each on one H200.", "r²SCAN relaxation and search for lower states of the perfect supercell, in the DFT code (160 atoms): 89 s on 8 vCPUs (AMD EPYC).", "r²SCAN relaxation and search for lower states, in the DFT code, 2 runs (162 atoms): 96 to 105 s each on 8 vCPUs (AMD EPYC)."]}